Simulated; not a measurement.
{"material": "P4/mmm TiAlN₂(001) [rock salt (100)] on I-42d CuBS₂(101)", "family": "metals on semiconductors and insulators", "design": {"substrate": "CuBS2", "film": "TiAlN2", "fit": 1}, "method": "One abrupt interface between two stoichiometric slabs in vacuum, at 0 K, with the film strained to the substrate. Indices are on the axes of each space group's standard setting. Each crystal was relaxed beforehand in r²SCAN+rVV10 in VASP. The learned potential PET-MAD ranked its faces and endings, and with D3 chose the arrangement, and but for magnetic metals and some other magnets set the film's thinning and inner displacements and each slab's far face, which DFT holds as they are. r²SCAN+rVV10 in our DFT code (PAW, 480 eV, dipole correction) relaxed up to 6 Å on each side of the interface, and the same atoms of each slab alone, for up to three pairs of endings. The values are those of the pair with the highest work of separation less the cost of its two cuts, which is the potential's less what the bare slabs gain in DFT. Band edges are those of the unstrained bulk crystals in HSE06, plus any spin–orbit shift from r²SCAN in VASP, lined up by the atoms' potentials in each slab's middle, and followed to the interface along any field there.", "check_against_measurements": {"summary": "The barriers were compared with published measurements on 249 pairs, whatever face was measured and with a pair's two barriers related by its measured gap, and were 0.45 eV off for electrons and 0.53 for holes (root mean square), with the largest misses on wide gaps. Their differences between two substrates under one metal beat predicting none, though for electrons only narrowly without the gaps of over 5 eV, but those between two metals on one substrate didn't: they were 0.44 eV off against 0.38, though 70% of those measured at 0.2 eV or more had the right sign. The works were compared with those of 62 pairs, mostly from liquid drops on ceramics or glass and then raised by 28% (the median by which the solid metals' calculated surface energies exceed their liquids' measured surface tensions), and were 0.76 J/m² too high on average, most of all on nitrides, SiC and diamond, and their differences were worse than predicting none (1.04 against 0.54 J/m²). The dipole is unchecked. Where two metals' barriers were calculated to differ by 0.65 eV or more, the measured difference was typically a third of that, so a ranking of metals is the calculation's, and may not hold in real contacts. The 25 electron barriers that were calculated at 0.6 eV or less, with 1.5 eV or more for holes, were 0.5 eV too low on average. About a fifth of the library was added after this comparison: most of its magnets, ordered alloys and semimetals, every crystal of over 24 atoms, and those with Pr, Nd or a noble gas. Eleven electron barriers with those metals, seven of them Cr's, were then 0.77 eV off, or 0.43 without Cr on BN, which was 2.2 eV too low. Three more were stopped unfinished.", "properties": {"electron barrier": {"bar": "missed, with an error in a change of substrate of 0.63 eV, against a bar of 0.40 and 1.31 for predicting no change", "least_change_taken_as_resolved": "0.65 eV"}, "hole barrier": {"bar": "missed, with an error in a change of substrate of 0.80 eV, against a bar of 0.40 and 1.71 for predicting no change", "least_change_taken_as_resolved": "0.8 eV"}}, "failed": {"a barrier's change between two metals on one substrate": "an error of 0.44 eV, against a bar of 0.40 and 0.38 for predicting no change", "work of separation": "an error in a change of 1.04 J/m², against a bar of 0.45 and 0.54 for predicting no change"}}, "known_limit": "Against measurements of liquid metals on crystals with a gap, this method's works of separation did worse than predicting no change. They are those of ideal, clean faces, and can be many times the measured ones, above all on diamond, SiC and nitrides. Our DFT code often warns that a k-mesh, which is shifted off Γ, lacks the crystal's symmetry. For 107 bulk crystals with that warning, the HSE06 gaps were within 0.1 eV of VASP's. Its effect on the slabs is untested.", "warnings": ["Under this face, TiAlN₂'s ordered cell has planes with unlike shares of Al and Ti, where a random alloy's are alike. So its bare levels and the values belong to this ordering and ending, and needn't be the alloy's.", "TiAlN₂ is a small ordered cell, which stands for a crystal whose mixed atoms are usually disordered.", "Nothing tests how far the two crystals would react in time, or whether this interface could be grown. Other faces, endings or oxygen contents can give very different values."], "substrate": {"formula": "CuBS2", "space_group": "I-42d", "lattice_lengths_A": [4.974, 4.974, 9.012], "face": "(101)", "cells_in_the_ending": 1, "outer_planes_before_relaxing": "Cu, S at 0.5 Å, Cu at 1.1 Å, S at 1.9 Å", "on_the_relaxed_bare_face": "each element's outermost atom lies at a depth of 0.0 Å for S, 0.1 Å for Cu and 1.8 Å for B", "hse06_gap_eV": 2.74, "r2scan_rvv10_gap_without_spin_orbit_coupling_eV": 1.91, "spin_orbit_coupling_included": true, "bare_ionisation_energy_eV": 5.6, "bare_electron_affinity_eV": 2.87}, "film": {"formula": "TiAlN2", "space_group": "P4/mmm", "lattice_lengths_A": [2.923, 2.923, 4.207], "face": "(001)", "cells_in_the_ending": 1, "outer_planes_before_relaxing": "TiN, AlN at 2.1 Å", "on_the_relaxed_bare_face": "each element's outermost atom lies at a depth of 0.0 Å for N, 0.0 Å for Ti and 2.1 Å for Al", "note": "The lattice lengths are the unstrained crystal's, and the bare levels the strained film's.", "bare_work_function_eV": 1.69}, "fit": "9 cells of TiAlN₂(001) on 3 of CuBS₂(101), with [100] along [1-3-1], in 76.8 Å² and 228 atoms; the film is strained by +3.5% and −3.6% in the plane and +0.2% along its normal", "values": {"electron_barrier_eV": 1.26, "hole_barrier_eV": 1.48, "work_of_separation_J_per_m2": 1.46, "shortest_distance_across_A": 1.99, "interface_dipole_eV": -2.43}, "standard_errors": {}, "definitions": {"electron_barrier_eV": "The substrate's conduction edge less the Fermi level.", "hole_barrier_eV": "The Fermi level less the substrate's valence edge.", "work_of_separation_J_per_m2": "The energy to part the interface into two relaxed slabs, with the film still strained.", "shortest_distance_across_A": "The shortest distance between an atom of the substrate and one of the film.", "interface_dipole_eV": "How far joining raises the film's levels against the substrate's, from where a common vacuum level puts them."}, "search": ["the learned potential PET-MAD, with D3's dispersion, relaxed 64 placings of 4 pairs of endings, and has a work of separation of 1.52 J/m² for this one", "CuBS₂ ends, before relaxing and in one cell of its face, in Cu, S at 0.5 Å, Cu at 1.1 Å, S at 1.9 Å", "TiAlN₂ ends, before relaxing and in one cell of its face, in TiN, AlN at 2.1 Å", "TiAlN₂'s indices are on its ordered cell's axes, and its (001) is the (100) face of its parent rock salt"], "other_endings": ["in the same DFT with CuBS₂ ending in S, B at 0.3 Å, S at 0.9 Å, B at 1.4 Å, which ranks 0.06 J/m² behind: electron barrier 1.24 eV, hole barrier 1.49 eV, dipole −3.19 eV and work of separation 1.40 J/m², with a bare ionisation energy of 6.38 eV for CuBS₂ and Ti–B nearest across (its joined cell's furthest atom, of B, moved 0.61 Å)", "in the same DFT with TiAlN₂ ending in AlN, TiN at 2.1 Å, which ranks 0.61 J/m² behind: electron barrier 0.44 eV, hole barrier 2.30 eV, dipole −0.72 eV and work of separation 0.85 J/m², with a bare work function of 2.59 eV for TiAlN₂ and N–Cu nearest across (its joined cell's furthest atom, of Cu, moved 1.08 Å)"], "bonding": "shortest distance across 1.99 Å (N–Cu, the film's atom first); contacts within 1.17 times their covalent radii and 0.7 Å of both atoms' shortest: N–Cu 3.9 per nm² at 1.99–2.03 Å, Ti–S 5.2 per nm² at 2.55–2.87 Å, Ti–Cu 10.4 per nm² at 2.64–3.07 Å", "structure": {"cell_A": [[7.462, 5.147, 0.0], [-7.462, 5.147, 0.0], [0.0, 0.0, 48.0]], "symbols": "S B S B S Cu S Cu S B S B S Cu S Cu S B S B S Cu S Cu S B S B S Cu S Cu S B S B S Cu S Cu S B S B S Cu S Cu S B S B S Cu S Cu S B S B S Cu S Cu S B S B S Cu S Cu S B S B S Cu S Cu S B S B S Cu S Cu S B S B S Cu S Cu S B S B S Cu S Cu S B S B S Cu S Cu S B S B S Cu S Cu Al N Ti N Al N Ti N Al N Ti N Al N Ti N Al N Ti N Al N Ti N Al N Ti N Al N Ti N Al N Ti N Al N Ti N Al N Ti N Al N Ti N Al N Ti N Al N Ti N Al N Ti N Al N Ti N Al N Ti N Al N Ti N Al N Ti N Al N Ti N Al N Ti N Al N Ti N Al N Ti N Al N Ti N Al N Ti N Al N Ti N Al N Ti N", "substrate_atoms": 120, "positions_from_the_learned_potential_A": [[-3.76, 3.15, 7.41], [-4.71, 4.5, 8.23], [0.98, 6.21, 8.04], [-0.02, 7.71, 8.72], [1.17, 9.3, 9.06], [2.42, 5.88, 9.79], [-0.97, 7.39, 10.37], [-4.97, 3.86, 10.87], [1.24, 5.57, 11.68], [-0.0, 7.02, 12.0], [0.98, 8.61, 12.53], [0.0, 10.2, 13.08], [-1.24, 6.52, 13.39], [2.49, 8.23, 14.17], [-3.47, 4.67, 14.71], [0.0, 6.26, 15.26], [1.24, 7.97, 16.03], [-0.0, 9.43, 16.34], [-1.51, 5.87, 16.89], [2.49, 7.46, 17.43], [-3.73, 3.77, 17.75], [0.0, 5.49, 18.52], [1.51, 7.07, 19.07], [0.0, 8.66, 19.61], [-1.24, 5.23, 20.39], [2.49, 6.69, 20.7], [-3.99, 3.13, 21.24], [-4.97, 4.72, 21.79], [1.24, 6.18, 22.1], [0.0, 7.89, 22.88], [-5.94, 4.33, 23.44], [2.48, 5.92, 23.97], [-1.31, 7.62, 24.65], [-4.95, 3.93, 25.06], [1.0, 5.51, 25.6], [-0.06, 7.12, 25.99], [1.17, 8.56, 26.4], [-2.35, 5.21, 27.15], [-0.82, 6.74, 27.67], [2.11, 7.67, 28.16], [-1.28, 8.29, 7.41], [5.24, 4.5, 8.23], [-4.0, 6.21, 8.04], [2.46, 2.56, 8.72], [3.65, 4.15, 9.06], [-2.55, 5.88, 9.79], [1.52, 2.24, 10.37], [4.98, 3.86, 10.87], [-3.73, 5.57, 11.68], [2.48, 1.87, 12.0], [3.47, 3.47, 12.53], [2.49, 5.06, 13.08], [1.24, 1.37, 13.39], [-2.49, 8.23, 14.17], [6.48, 4.67, 14.71], [-4.97, 6.26, 15.26], [3.73, 2.82, 16.03], [2.49, 4.28, 16.34], [0.98, 0.72, 16.89], [-2.49, 7.46, 17.43], [-1.24, 8.92, 17.75], [-4.97, 5.49, 18.52], [-3.47, 7.07, 19.07], [2.49, 3.51, 19.61], [-6.22, 5.23, 20.39], [-2.49, 6.69, 20.7], [-1.51, 8.28, 21.24], [4.97, 4.72, 21.79], [-3.73, 6.18, 22.1], [2.49, 2.74, 22.88], [3.98, 4.34, 23.43], [-2.57, 5.87, 24.0], [1.22, 2.46, 24.69], [4.94, 3.94, 25.05], [-4.01, 5.49, 25.71], [2.35, 1.91, 26.14], [3.65, 3.39, 26.5], [-0.34, 10.0, 27.56], [1.3, 1.4, 27.66], [-2.28, 8.4, 28.13], [1.21, 3.15, 7.41], [0.27, 4.5, 8.23], [-1.51, 1.06, 8.04], [-2.51, 2.56, 8.72], [-1.32, 4.15, 9.06], [-0.06, 0.73, 9.79], [4.0, 7.39, 10.37], [0.01, 3.86, 10.87], [6.22, 5.57, 11.68], [-2.49, 1.87, 12.0], [-1.51, 3.47, 12.53], [-2.49, 5.06, 13.08], [3.73, 6.52, 13.39], [-0.0, 3.08, 14.17], [1.51, 4.67, 14.71], [4.97, 6.26, 15.26], [-1.24, 2.82, 16.03], [-2.49, 4.28, 16.34], [3.47, 5.87, 16.89], [-0.0, 2.31, 17.43], [1.24, 3.77, 17.75], [4.97, 5.49, 18.52], [-0.98, 1.93, 19.07], [-2.49, 3.51, 19.61], [3.73, 5.23, 20.39], [-0.0, 1.54, 20.7], [0.98, 3.13, 21.24], [-0.0, 4.72, 21.79], [-1.24, 1.03, 22.1], [-2.49, 2.74, 22.88], [-0.98, 4.34, 23.44], [-0.05, 0.73, 23.98], [3.75, 7.64, 24.73], [0.01, 3.93, 25.05], [5.95, 5.48, 25.66], [-2.48, 1.99, 26.13], [-1.18, 3.41, 26.52], [2.45, 5.17, 27.32], [4.1, 6.67, 27.73], [0.77, 3.58, 28.13], [-3.16, 4.31, 40.5], [-1.08, 4.02, 40.59], [-1.09, 4.02, 38.43], [-3.16, 4.3, 38.43], [-3.16, 4.3, 36.35], [-1.09, 4.02, 36.35], [-1.09, 4.01, 34.27], [-3.16, 4.3, 34.29], [-3.17, 4.29, 32.2], [-1.1, 4.0, 32.22], [-1.12, 4.01, 30.2], [-3.16, 4.3, 30.17], [-1.5, 2.02, 40.5], [0.57, 1.73, 40.59], [0.57, 1.73, 38.43], [-1.5, 2.02, 38.43], [-1.5, 2.02, 36.35], [0.57, 1.73, 36.35], [0.57, 1.72, 34.27], [-1.51, 2.01, 34.29], [-1.5, 1.99, 32.19], [0.57, 1.73, 32.21], [0.58, 1.71, 30.09], [-1.48, 2.02, 30.23], [0.15, 10.02, 40.5], [-5.23, 4.59, 40.59], [-5.23, 4.59, 38.43], [0.16, 10.02, 38.43], [0.16, 10.02, 36.35], [-5.23, 4.59, 36.35], [-5.24, 4.58, 34.27], [0.15, 10.02, 34.29], [0.14, 10.0, 32.16], [-5.23, 4.57, 32.19], [-5.22, 4.63, 30.13], [0.18, 10.02, 30.19], [-0.67, 6.02, 40.5], [1.4, 5.73, 40.59], [1.4, 5.73, 38.43], [-0.67, 6.02, 38.43], [-0.67, 6.02, 36.35], [1.4, 5.73, 36.35], [1.4, 5.74, 34.27], [-0.67, 6.02, 34.29], [-0.65, 6.05, 32.21], [1.39, 5.73, 32.2], [1.36, 5.71, 30.08], [-0.69, 6.01, 30.3], [0.98, 3.73, 40.5], [3.06, 3.45, 40.59], [3.06, 3.44, 38.43], [0.98, 3.73, 38.43], [0.98, 3.73, 36.35], [3.06, 3.45, 36.35], [3.06, 3.45, 34.27], [0.98, 3.73, 34.29], [0.98, 3.73, 32.2], [3.05, 3.45, 32.21], [3.04, 3.46, 30.13], [0.95, 3.72, 30.2], [-4.82, 6.59, 40.5], [-2.74, 6.31, 40.59], [-2.75, 6.3, 38.43], [-4.82, 6.59, 38.43], [-4.82, 6.59, 36.35], [-2.75, 6.3, 36.35], [-2.75, 6.31, 34.27], [-4.82, 6.59, 34.29], [-4.83, 6.6, 32.22], [-2.75, 6.31, 32.22], [-2.75, 6.29, 30.19], [-4.79, 6.6, 30.29], [1.81, 7.74, 40.5], [3.89, 7.45, 40.59], [3.89, 7.45, 38.43], [1.81, 7.73, 38.43], [1.81, 7.73, 36.35], [3.89, 7.45, 36.35], [3.88, 7.45, 34.27], [1.81, 7.73, 34.29], [1.79, 7.73, 32.15], [3.88, 7.46, 32.21], [3.93, 7.44, 30.11], [1.8, 7.73, 30.13], [3.47, 5.45, 40.5], [5.55, 5.16, 40.59], [5.54, 5.16, 38.43], [3.47, 5.45, 38.43], [3.47, 5.45, 36.35], [5.54, 5.16, 36.35], [5.55, 5.16, 34.27], [3.47, 5.45, 34.29], [3.47, 5.45, 32.2], [5.55, 5.15, 32.19], [5.53, 5.2, 30.02], [3.46, 5.44, 30.28], [-2.33, 8.31, 40.5], [-0.25, 8.02, 40.59], [-0.26, 8.02, 38.43], [-2.33, 8.31, 38.43], [-2.33, 8.31, 36.35], [-0.26, 8.02, 36.35], [-0.26, 8.03, 34.27], [-2.33, 8.31, 34.28], [-2.3, 8.33, 32.17], [-0.26, 8.03, 32.19], [-0.3, 8.02, 29.92], [-2.36, 8.3, 30.18]], "relaxed_positions_A": [[-3.76, 3.15, 7.41], [-4.71, 4.5, 8.23], [0.98, 6.21, 8.04], [-0.02, 7.71, 8.72], [1.17, 9.3, 9.06], [2.42, 5.88, 9.79], [-0.97, 7.39, 10.37], [-4.97, 3.86, 10.87], [1.24, 5.57, 11.68], [-0.0, 7.02, 12.0], [0.98, 8.61, 12.53], [0.0, 10.2, 13.08], [-1.24, 6.52, 13.39], [2.49, 8.23, 14.17], [-3.47, 4.67, 14.71], [0.0, 6.26, 15.26], [1.24, 7.97, 16.03], [0.0, 9.43, 16.34], [-1.51, 5.87, 16.89], [2.49, 7.46, 17.43], [-3.73, 3.77, 17.75], [0.0, 5.49, 18.52], [1.51, 7.07, 19.07], [0.0, 8.66, 19.61], [-1.24, 5.23, 20.39], [2.49, 6.69, 20.7], [-3.99, 3.13, 21.24], [-4.97, 4.72, 21.79], [1.24, 6.18, 22.1], [0.0, 7.89, 22.88], [-5.95, 4.31, 23.43], [2.49, 5.91, 23.96], [-1.3, 7.59, 24.65], [-4.97, 3.89, 25.07], [1.02, 5.5, 25.59], [-0.05, 7.08, 26.02], [1.16, 8.54, 26.41], [-2.31, 5.2, 26.99], [-0.84, 6.7, 27.7], [2.17, 7.69, 28.18], [-1.28, 8.29, 7.41], [5.24, 4.5, 8.23], [-4.0, 6.21, 8.04], [2.46, 2.56, 8.72], [3.65, 4.15, 9.06], [-2.55, 5.88, 9.79], [1.52, 2.24, 10.37], [4.98, 3.86, 10.87], [-3.73, 5.57, 11.68], [2.48, 1.87, 12.0], [3.47, 3.47, 12.53], [2.49, 5.06, 13.08], [1.24, 1.37, 13.39], [-2.49, 8.23, 14.17], [6.48, 4.67, 14.71], [-4.97, 6.26, 15.26], [3.73, 2.82, 16.03], [2.49, 4.28, 16.34], [0.98, 0.72, 16.89], [-2.49, 7.46, 17.43], [-1.24, 8.92, 17.75], [-4.97, 5.49, 18.52], [-3.47, 7.07, 19.07], [2.49, 3.51, 19.61], [-6.22, 5.23, 20.39], [-2.49, 6.69, 20.7], [-1.51, 8.28, 21.24], [4.97, 4.72, 21.79], [-3.73, 6.18, 22.1], [2.49, 2.74, 22.88], [3.98, 4.32, 23.42], [-2.56, 5.85, 24.0], [1.23, 2.45, 24.69], [4.94, 3.91, 25.04], [-4.04, 5.47, 25.67], [2.34, 1.88, 26.17], [3.66, 3.39, 26.48], [-0.44, 9.94, 27.59], [1.32, 1.37, 27.69], [-2.31, 8.39, 28.15], [1.21, 3.15, 7.41], [0.27, 4.5, 8.23], [-1.51, 1.06, 8.04], [-2.51, 2.56, 8.72], [-1.32, 4.15, 9.06], [-0.06, 0.73, 9.79], [4.0, 7.39, 10.37], [0.01, 3.86, 10.87], [6.22, 5.57, 11.68], [-2.49, 1.87, 12.0], [-1.51, 3.47, 12.53], [-2.49, 5.06, 13.08], [3.73, 6.52, 13.39], [0.0, 3.08, 14.17], [1.51, 4.67, 14.71], [4.97, 6.26, 15.26], [-1.24, 2.82, 16.03], [-2.49, 4.28, 16.34], [3.47, 5.87, 16.89], [0.0, 2.31, 17.43], [1.24, 3.77, 17.75], [4.97, 5.49, 18.52], [-0.98, 1.93, 19.07], [-2.49, 3.51, 19.61], [3.73, 5.23, 20.39], [0.0, 1.54, 20.7], [0.98, 3.13, 21.24], [0.0, 4.72, 21.79], [-1.24, 1.03, 22.1], [-2.49, 2.74, 22.88], [-0.98, 4.32, 23.44], [-0.03, 0.72, 23.98], [3.76, 7.61, 24.74], [0.03, 3.92, 25.07], [5.96, 5.46, 25.62], [-2.46, 1.95, 26.14], [-1.14, 3.36, 26.54], [2.45, 5.11, 27.5], [4.15, 6.63, 27.78], [0.9, 3.54, 28.3], [-3.17, 4.36, 40.59], [-1.09, 4.07, 40.68], [-1.09, 4.07, 38.53], [-3.16, 4.35, 38.52], [-3.16, 4.35, 36.44], [-1.09, 4.07, 36.44], [-1.1, 4.07, 34.34], [-3.17, 4.35, 34.37], [-3.18, 4.34, 32.28], [-1.12, 4.05, 32.28], [-1.15, 4.07, 30.26], [-3.16, 4.37, 30.17], [-1.51, 2.07, 40.59], [0.57, 1.78, 40.68], [0.57, 1.78, 38.53], [-1.51, 2.06, 38.52], [-1.51, 2.07, 36.44], [0.57, 1.78, 36.44], [0.57, 1.77, 34.34], [-1.51, 2.06, 34.36], [-1.51, 2.02, 32.26], [0.56, 1.78, 32.29], [0.56, 1.75, 30.2], [-1.48, 2.07, 30.28], [0.15, 10.07, 40.59], [-5.23, 4.64, 40.68], [-5.24, 4.64, 38.53], [0.15, 10.07, 38.52], [0.15, 10.07, 36.44], [-5.24, 4.64, 36.44], [-5.24, 4.63, 34.33], [0.15, 10.07, 34.36], [0.11, 10.04, 32.23], [-5.21, 4.61, 32.24], [-5.2, 4.7, 30.17], [0.18, 10.07, 30.29], [-0.68, 6.07, 40.59], [1.4, 5.78, 40.68], [1.4, 5.78, 38.53], [-0.68, 6.07, 38.52], [-0.68, 6.07, 36.44], [1.4, 5.78, 36.44], [1.4, 5.79, 34.36], [-0.67, 6.07, 34.36], [-0.63, 6.11, 32.26], [1.4, 5.79, 32.26], [1.37, 5.74, 30.01], [-0.68, 6.06, 30.34], [0.98, 3.78, 40.59], [3.06, 3.5, 40.68], [3.05, 3.49, 38.53], [0.98, 3.78, 38.52], [0.98, 3.78, 36.44], [3.05, 3.5, 36.44], [3.06, 3.5, 34.36], [0.98, 3.78, 34.36], [1.0, 3.8, 32.27], [3.06, 3.51, 32.26], [3.06, 3.52, 30.05], [0.94, 3.76, 30.3], [-4.82, 6.64, 40.59], [-2.75, 6.36, 40.68], [-2.75, 6.35, 38.53], [-4.82, 6.64, 38.52], [-4.82, 6.64, 36.44], [-2.75, 6.35, 36.44], [-2.74, 6.36, 34.34], [-4.82, 6.64, 34.36], [-4.81, 6.67, 32.28], [-2.75, 6.37, 32.27], [-2.76, 6.34, 30.23], [-4.81, 6.67, 30.35], [1.81, 7.79, 40.59], [3.89, 7.5, 40.68], [3.88, 7.5, 38.53], [1.81, 7.78, 38.52], [1.81, 7.78, 36.44], [3.88, 7.5, 36.44], [3.87, 7.5, 34.34], [1.81, 7.78, 34.37], [1.77, 7.76, 32.18], [3.88, 7.51, 32.26], [3.94, 7.51, 30.17], [1.77, 7.78, 30.13], [3.47, 5.5, 40.59], [5.54, 5.21, 40.68], [5.54, 5.21, 38.53], [3.47, 5.5, 38.52], [3.47, 5.5, 36.44], [5.54, 5.21, 36.44], [5.54, 5.21, 34.36], [3.47, 5.5, 34.37], [3.47, 5.49, 32.24], [5.54, 5.2, 32.25], [5.52, 5.27, 29.9], [3.46, 5.5, 30.33], [-2.34, 8.36, 40.59], [-0.26, 8.07, 40.68], [-0.26, 8.07, 38.53], [-2.34, 8.36, 38.52], [-2.34, 8.36, 36.44], [-0.26, 8.07, 36.44], [-0.26, 8.07, 34.36], [-2.33, 8.36, 34.36], [-2.31, 8.4, 32.21], [-0.26, 8.08, 32.24], [-0.32, 8.1, 29.86], [-2.36, 8.37, 30.18]], "largest_force_eV_per_A": 0.054}, "run_times": ["structure search with the learned potential PET-MAD and D3 (228 atoms): 528 s on 16 vCPUs (AMD EPYC).", "r²SCAN+rVV10 potentials and edges of a bulk crystal in our DFT code (8 atoms): 5 s on 16 vCPUs (AMD EPYC).", "HSE06 band edges of a bulk crystal in our DFT code (8 atoms): 9 s on 16 vCPUs (AMD EPYC).", "r²SCAN+rVV10 relaxation of a slab in our DFT code, 7 runs (108 to 228 atoms): 49 to 510 s each on 16 vCPUs (AMD EPYC).", "r²SCAN+rVV10 single point of a slab in our DFT code, 7 runs (108 to 228 atoms): 87 to 1,478 s each on 16 vCPUs (Intel Xeon)."]}